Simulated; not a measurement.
{"material": "amorphous Si₆₃La₃₇ oxide", "family": "silicate, aluminate and oxynitride glasses", "design": {"Al": 0, "Mg": 0, "Sr": 0, "La": 37, "Y": 0, "Sc": 0, "Ta": 0, "Ti": 0, "nitrogen": 0}, "nominal_atomic_percent": {"Si": 22.38, "La": 13.14, "O": 64.48}, "method": "One small cell of this glass, which a learned potential quenched from the melt. r²SCAN in the DFT code relaxed the atoms without spin, in a cell whose volume the potential had set, and HSE06 was run on the result. A gap lies between a cell's highest filled and lowest empty levels at Γ, so tail and defect states count. The formation energy is from the elements' crystals and O₂ and N₂ molecules, with no correction. The quench is many orders of magnitude faster than any real melt's, and the glass has no hydrogen or pores, so a deposited film may be denser or lighter. This composition may crystallise or unmix when it is really melted.", "check_against_measurements": "None of these values has been checked against measurements.", "atoms_in_the_cell": {"La": 10, "O": 51, "Si": 18}, "shows_crystalline_order": false, "formation_energy_ev_per_atom": -3.22, "r2scan_gap_ev": 4.45, "hse06_gap_ev": 5.986, "relaxation": {"converged": true, "steps": 10, "energy_change_ev": -0.167, "largest_force_left_ev_per_angstrom": 0.013}, "structure_from_the_learned_potential": {"cubic_cell_side_angstrom": 10.549, "positions_angstrom": {"La": [[6.846, 4.42, 5.651], [6.551, 1.508, 2.888], [4.874, 2.635, 9.405], [2.774, 7.262, 7.038], [0.648, 5.696, 9.803], [10.369, 2.019, 3.928], [3.407, 9.859, 3.947], [5.551, 9.729, 7.646], [9.219, 6.51, 2.539], [5.616, 5.503, 1.425]], "O": [[9.873, 4.896, 7.562], [10.087, 4.577, 0.941], [5.582, 1.723, 7.413], [5.811, 2.44, 4.898], [1.333, 7.777, 9.129], [6.895, 7.458, 1.861], [1.798, 8.876, 5.51], [7.696, 4.657, 1.884], [1.987, 8.822, 2.49], [1.73, 10.205, 10.434], [0.972, 3.023, 6.491], [6.064, 4.556, 7.813], [3.583, 3.101, 6.093], [2.871, 1.947, 0.655], [8.295, 0.705, 4.289], [9.568, 2.309, 8.104], [2.22, 5.03, 7.648], [0.346, 1.889, 10.338], [4.192, 0.405, 5.827], [8.67, 7.088, 8.045], [2.79, 2.608, 8.514], [0.096, 7.492, 3.876], [6.875, 6.233, 9.743], [0.182, 7.17, 6.461], [2.714, 5.738, 4.298], [4.012, 7.112, 2.575], [6.107, 0.45, 9.863], [1.021, 1.009, 2.216], [3.005, 4.036, 2.336], [5.163, 2.972, 1.364], [5.665, 9.747, 3.003], [5.426, 5.498, 4.004], [4.611, 5.107, 9.868], [8.797, 0.395, 9.77], [1.683, 6.185, 1.822], [8.813, 2.433, 2.288], [7.579, 10.014, 1.374], [7.401, 8.777, 9.555], [4.275, 7.699, 5.16], [3.145, 7.949, 0.314], [9.808, 9.495, 5.457], [3.354, 9.246, 8.502], [9.019, 3.219, 5.675], [0.552, 4.308, 3.508], [7.199, 9.583, 6.131], [8.396, 2.94, 10.325], [9.294, 7.054, 0.055], [8.482, 6.067, 5.537], [5.047, 7.067, 7.949], [8.025, 8.745, 3.687], [3.909, 1.53, 3.112]], "Si": [[2.371, 8.896, 9.729], [8.112, 7.3, 9.552], [9.441, 1.86, 9.64], [2.419, 3.465, 7.22], [5.594, 5.793, 8.748], [8.795, 3.646, 1.218], [1.893, 5.015, 3.056], [4.743, 1.913, 6.029], [1.455, 1.056, 0.675], [0.334, 8.3, 5.221], [9.976, 3.347, 6.945], [7.442, 10.238, 10.301], [9.385, 6.325, 6.819], [6.93, 8.925, 2.478], [3.665, 2.585, 1.948], [4.183, 6.495, 4.125], [2.62, 7.576, 1.793], [8.27, 9.784, 4.97]]}}, "structure_relaxed_by_dft": {"cubic_cell_side_angstrom": 10.549, "positions_angstrom": {"La": [[6.817, 4.437, 5.691], [6.516, 1.525, 2.89], [4.811, 2.652, 9.408], [2.76, 7.335, 7.016], [0.707, 5.625, 9.768], [10.34, 2.017, 3.981], [3.449, 9.839, 3.913], [5.577, 9.725, 7.652], [9.267, 6.531, 2.561], [5.644, 5.553, 1.383]], "O": [[9.915, 4.973, 7.534], [10.127, 4.544, 0.926], [5.519, 1.694, 7.461], [5.832, 2.422, 4.948], [1.331, 7.736, 9.123], [6.973, 7.475, 1.818], [1.807, 8.946, 5.483], [7.711, 4.679, 1.867], [2.026, 8.785, 2.483], [1.697, 10.124, 10.514], [0.976, 3.071, 6.456], [6.031, 4.561, 7.819], [3.596, 3.085, 6.13], [2.883, 1.84, 0.669], [8.26, 0.734, 4.26], [9.731, 2.458, 8.245], [2.248, 5.095, 7.578], [0.299, 1.797, 10.511], [4.201, 0.378, 5.822], [8.541, 7.088, 7.934], [2.707, 2.737, 8.568], [0.088, 7.563, 3.873], [6.846, 6.241, 9.731], [0.148, 7.265, 6.447], [2.709, 5.698, 4.269], [4.043, 7.068, 2.547], [6.103, 0.408, 9.858], [1.103, 0.954, 2.343], [2.818, 3.88, 2.384], [5.09, 3.05, 1.36], [5.72, 9.756, 2.965], [5.415, 5.437, 3.978], [4.581, 5.128, 9.858], [8.779, 0.404, 9.671], [1.696, 6.151, 1.818], [8.843, 2.484, 2.358], [7.645, 10.029, 1.339], [7.423, 8.761, 9.536], [4.265, 7.653, 5.13], [3.147, 7.874, 0.292], [9.829, 9.608, 5.415], [3.341, 9.256, 8.541], [8.981, 3.176, 5.781], [0.431, 4.414, 3.541], [7.211, 9.585, 6.101], [8.378, 2.892, 10.409], [9.317, 6.971, 10.492], [8.511, 6.045, 5.457], [5.039, 7.087, 7.923], [8.076, 8.753, 3.668], [3.987, 1.494, 3.092]], "Si": [[2.357, 8.852, 9.743], [8.108, 7.271, 9.489], [9.454, 1.861, 9.708], [2.414, 3.516, 7.206], [5.557, 5.811, 8.735], [8.821, 3.66, 1.25], [1.827, 4.981, 3.071], [4.74, 1.881, 6.044], [1.455, 0.971, 0.777], [0.335, 8.384, 5.207], [10.005, 3.406, 6.974], [7.461, 10.222, 10.272], [9.376, 6.366, 6.752], [7.0, 8.942, 2.445], [3.639, 2.545, 1.954], [4.176, 6.446, 4.1], [2.639, 7.538, 1.79], [8.272, 9.818, 4.945]]}}, "run_times": ["a learned potential's quench at 7 K/ps in LAMMPS, 4 melts to a run, 4 runs (397 atoms): 3,034 to 3,606 s each on 4 vCPUs (AMD EPYC).", "a learned potential's quench of 6 small cells in LAMMPS (79 atoms): 120 s on 4 vCPUs (AMD EPYC).", "r²SCAN relaxation, 6 runs (76 to 79 atoms): 37 to 114 s each on 16 vCPUs (Intel Xeon).", "r²SCAN single point, 6 runs (76 to 79 atoms): 9 to 19 s each on 16 vCPUs (Intel Xeon).", "HSE06 single point, 6 runs (76 to 79 atoms): 30 to 39 s each on 16 vCPUs (Intel Xeon)."]}